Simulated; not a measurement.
{"property": "nucleation of a metal on a surface: a small cluster, flat against heaped", "metal": "Pd", "atoms": 4, "substrate": "monolayer h-BN", "series": ["Pd clusters on monolayer h-BN, by the number of atoms", "Clusters of 4 atoms on monolayer h-BN, by the metal", "Clusters of 4 Pd atoms, by the substrate"], "slab": "It's one free-standing layer. Its cell has 50 atoms.", "method": "Plane-wave PAW DFT in our DFT code, with a dipole correction, a 2×2 k-mesh and 0.03 eV of Gaussian smearing, from which the energies are extrapolated to none. r²SCAN+rVV10 (cutoff 510 eV) chose the structures. PBEsol (510 eV) and rev-vdW-DF2 (510 eV) relaxed those again wherever they give a value, with no wider search. Each of these has its own lattice constant. HSE06+D3(BJ) (510 eV) gives single points on r²SCAN+rVV10's structures. r²SCAN+rVV10 in VASP (600 eV) gives single points on r²SCAN+rVV10's structures, for which two starts of the spins were tried. In our DFT code each final energy had a search for lower electronic states with collinear spins, which doesn't try every magnetic order. There is no spin–orbit, zero-point or thermal term, and no vibrations were calculated. The free atom is in each method's lowest state, which needn't be the real atom's.", "search": "The learned potentials PET-MAD-S v1.6.0 and PET-OMat-S v1.0.0 (with D3) and a third one relaxed 450 random, grown and altered starts, and any that split or came within 4.3 Å of its periodic image was dropped. r²SCAN+rVV10 at 450 eV on a 1×1 k-mesh shifted off Γ began to relax 18 of their low structures, and went on with 4, of which 3 had the full settings. A potential also chose some of the relaxations' steps, but every structure here ends on DFT's own forces (at most 0.06 eV/Å, or 0.08 in the other relaxed methods).", "definitions": "A cluster is heaped if an atom sits on top of others, or stands over 1.2 Å above one and clearly further from the slab, so an upright one counts. Any other is called flat, and can be tilted, puckered or even three-dimensional. Either may be a saddle. One under which a bond of the slab has parted counts apart, as reacted. Reactions, alloying and defects weren't searched for. But for their difference, the energies are of the lower of flat and heaped, and a positive binding is a gain.", "known_errors": "This method missed our own marks against measurements. In r²SCAN+rVV10, dimers' binding on metals had a median error of 47% (0.09 eV; always guessing the measured median gives 34%), too strong in 6 of 14, with the right sign in 10 of 11 changes over 0.1 eV. Lone atoms' binding, nearly all on metals, had a median error of 26% (0.53 eV; always guessing the measured median gives 15%), too strong in 21 of 26, with the right sign in 48 of 62 changes over 0.1 eV. Whether the flat cluster of six is the lower gave the observed wetting in 50 of 59 pairs, and wrongly said 'wets' in 9 and 'does not wet' in 0, while guessing that metals alone are wetted gets 50. No nitride, silica or passivated face was among these. A search of twice the effort from another seed, on 25 random pairs of this sort, ended over 0.1 eV lower for 8 of 129 structures and as much higher for 1 (by at most 1.2 eV, or 11% of that one's binding against free atoms). It found 6 forms that the first hadn't, and missed 3. With a denser mesh (and a metal one layer thicker) or a wider sheet, the binding per atom of 12 clusters of four against free atoms moved by at most 0.09 eV (2%). Heaped less flat moved by at most 0.11 eV (10% of its mean size), but for one case whose new search missed the lowest heap, by 2.0 eV.", "doubts": ["Bulk Pd is magnetic in r²SCAN+rVV10, which the real metal isn't.", "Some of these results are doubtful; see the notes after them."], "energies_eV": {"heaped less flat, for the whole cluster (positive if flat is lower)": {"r²SCAN+rVV10": -1.46, "PBEsol": -1.49, "rev-vdW-DF2": -1.36, "HSE06+D3(BJ)": -1.36, "r²SCAN+rVV10 in VASP": -1.48}, "binding per atom, against lone adatoms": {"r²SCAN+rVV10": 1.05, "PBEsol": 1.01, "rev-vdW-DF2": 0.95, "HSE06+D3(BJ)": 0.77}, "binding of the last atom, against a lone adatom": {"r²SCAN+rVV10": 2.35, "PBEsol": 2.24, "rev-vdW-DF2": 2.08}, "energy per atom over the bulk metal": {"r²SCAN+rVV10": 2.1, "PBEsol": 2.08, "rev-vdW-DF2": 1.95}, "binding per atom, against free atoms": {"r²SCAN+rVV10": 2.34, "PBEsol": 2.36, "rev-vdW-DF2": 2.07, "HSE06+D3(BJ)": 1.74, "r²SCAN+rVV10 in VASP": 2.33}, "binding against two clusters, of 2 and 2 atoms": {"r²SCAN+rVV10": 3.11, "PBEsol": 2.94, "rev-vdW-DF2": 2.82, "HSE06+D3(BJ)": 2.38}}, "agreement_on_the_sign": {"heaped less flat, for the whole cluster (positive if flat is lower)": "all 4 methods agree", "binding per atom, against lone adatoms": "all 4 methods agree"}, "structures_in_r²SCAN+rVV10": {"surface_cell_ang": [[12.5, 0.0], [6.25, 10.82]], "flat": {"shape": "planar", "raised_atoms": 0, "distances_between_neighbours_ang": [2.55, 2.59, 2.59, 2.65, 2.65], "each_atom's_nearest_in_the_slab_ang": ["B 2.42, N 2.77", "B 2.27", "B 2.40, N 2.72", "B 2.22, N 2.36"], "heights_over_the_clean_slab's_highest_atom_but_H_ang": [2.36, 2.33, 2.35, 2.22], "largest_move_of_a_slab_atom_but_H_ang": 0.14, "bader_charge_e": 0.09, "atoms'_Hirshfeld_moments_muB": [0.6, 0.5, 0.6, 0.3], "moment_of_the_cell_muB": 2.0, "highest_filled_and_lowest_empty_level_on_the_mesh_from_the_vacuum_eV": [-4.77, -4.31], "binding_within_the_cluster_lifted_off_and_frozen_eV": 6.42, "binding_of_that_frozen_cluster_to_the_slab_eV": 1.47, "distance_to_its_periodic_image_ang": 8.8, "atoms_from_its_middle_ang": ["Pd -1.27 0.03 0.04", "Pd 0.03 2.27 0.01", "Pd 1.27 0.00 0.04", "Pd -0.03 -2.31 -0.09"], "nearest_slab_atoms_ang": ["B -0.01 -1.86 -2.27", "B -0.01 2.45 -2.25", "N -0.01 -3.33 -2.22", "B 1.24 0.29 -2.34", "B -1.26 0.29 -2.36", "N 1.25 -1.16 -2.43", "N 1.25 3.18 -2.25", "N -1.27 -1.16 -2.46", "N -0.01 1.02 -2.46", "N -1.27 3.19 -2.27", "N 2.50 1.02 -2.34", "N -2.52 1.02 -2.36", "B -1.27 -4.05 -2.26", "B 1.25 -4.05 -2.25", "B 2.50 -1.88 -2.38", "B -2.52 -1.88 -2.40", "B 2.50 2.46 -2.29"]}, "heaped": {"shape": "three-dimensional", "raised_atoms": 1, "distances_between_neighbours_ang": [2.53, 2.53, 2.53, 2.68, 2.68, 2.68], "each_atom's_nearest_in_the_slab_ang": ["N 2.38, B 2.44", "N 2.38, B 2.44", "B 4.54", "N 2.38, B 2.44"], "heights_over_the_clean_slab's_highest_atom_but_H_ang": [2.19, 2.19, 4.19, 2.19], "largest_move_of_a_slab_atom_but_H_ang": 0.38, "bader_charge_e": 0.06, "atoms'_Hirshfeld_moments_muB": [0.4, 0.4, 0.6, 0.4], "moment_of_the_cell_muB": 2.0, "highest_filled_and_lowest_empty_level_on_the_mesh_from_the_vacuum_eV": [-4.42, -3.79], "binding_within_the_cluster_lifted_off_and_frozen_eV": 7.52, "binding_of_that_frozen_cluster_to_the_slab_eV": 1.83, "distance_to_its_periodic_image_ang": 10.2, "atoms_from_its_middle_ang": ["Pd -0.80 -1.32 -0.50", "Pd -0.74 1.36 -0.50", "Pd 0.00 0.00 1.50", "Pd 1.55 -0.04 -0.50"], "nearest_slab_atoms_ang": ["N -1.24 -2.16 -2.68", "N -1.25 2.16 -2.68", "N 2.50 0.00 -2.68", "B -1.24 -0.70 -2.82", "B 1.23 -0.72 -2.82", "B 0.01 1.43 -2.82", "B 0.02 -2.89 -2.72", "B -2.51 1.44 -2.72", "B 2.50 1.46 -2.72", "N 0.00 0.00 -3.07", "B -2.50 -2.89 -2.65", "B -1.24 3.62 -2.65", "B 3.76 -0.73 -2.65", "N 1.26 -2.17 -2.83", "N -2.51 0.00 -2.83", "N 1.26 2.18 -2.83"]}}, "states_in_HSE06+D3(BJ)": {"flat": {"moment_of_the_cell_muB": 0.0, "highest_filled_and_lowest_empty_level_on_the_mesh_from_the_vacuum_eV": [-5.01, -3.93]}, "heaped": {"moment_of_the_cell_muB": 2.0, "highest_filled_and_lowest_empty_level_on_the_mesh_from_the_vacuum_eV": [-5.14, -3.25]}, "clean slab": {"band_edges_from_the_vacuum_on_a_3x3_mesh_through_Gamma_eV": [-6.57, -0.9]}, "D3's_part_of_heaped_less_flat_which_can_jump_with_coordination_eV": 0.15}, "lone_adatom": {"binding_against_the_free_atom_eV": {"r²SCAN+rVV10": 1.29, "PBEsol": 1.36, "rev-vdW-DF2": 1.13, "HSE06+D3(BJ)": 0.97}, "in_r²SCAN+rVV10": {"each_atom's_nearest_in_the_slab_ang": ["N 2.12"], "heights_over_the_clean_slab's_highest_atom_but_H_ang": [2.14], "largest_move_of_a_slab_atom_but_H_ang": 0.08, "bader_charge_e": 0.06, "atoms'_Hirshfeld_moments_muB": [0.0], "moment_of_the_cell_muB": 0.0, "highest_filled_and_lowest_empty_level_on_the_mesh_from_the_vacuum_eV": [-4.57, -2.39]}}, "free_atom's_unpaired_electrons": {"r²SCAN+rVV10": 0.0, "PBEsol": 0.0, "rev-vdW-DF2": 0.0, "HSE06+D3(BJ)": 0.0, "r²SCAN+rVV10 in VASP": 0.0}, "bulk_metal_cohesive_energy_eV": {"r²SCAN+rVV10": 4.44, "PBEsol": 4.44, "rev-vdW-DF2": 4.02}, "clean_slab_in_r²SCAN+rVV10": {"band_edges_from_the_vacuum_on_a_3x3_mesh_through_Gamma_eV": [-6.04, -0.84]}, "other_runs": "Those of the lone adatom, the clean slab and the other references are in this pair's record of two atoms, and each smaller cluster's in its own.", "notes_on_the_results": {"doubts": ["The program questioned the state or energy of the flat cluster in HSE06+D3(BJ) (changed_filling)."]}, "run_times": ["relaxations with a learned potential, and not DFT, 5 runs (54 atoms): 1 to 10 s each on one shared H100.", "search for a cluster's structures on the learned potential PET-MAD-S v1.6.0 (54 atoms): 244 s on 8 vCPUs (AMD EPYC).", "search for a cluster's structures on the learned potential PET-OMat-S v1.0.0 (54 atoms): 334 s on 8 vCPUs (AMD EPYC).", "r²SCAN+rVV10 points of a first look at a cluster, in our DFT code, 12 runs (54 atoms): 38 to 211 s each on 8 vCPUs (AMD EPYC, AMD EPYC 9755, Intel Xeon).", "r²SCAN+rVV10 points of a first look at a cluster (first steps chosen on PET-MAD-S v1.6.0, corrected to them), in our DFT code, 3 runs (54 atoms): 54 to 162 s each on 8 vCPUs (AMD EPYC, Intel Xeon).", "r²SCAN+rVV10 points of a first look at a cluster (first steps chosen on PET-OMat-S v1.0.0, corrected to them), in our DFT code, 3 runs (54 atoms): 63 to 99 s each on 8 vCPUs (AMD EPYC, AMD EPYC 9755).", "r²SCAN+rVV10 points that relax a cluster (first steps chosen on PET-OMat-S v1.0.0, corrected to them), in our DFT code (54 atoms): 1,002 s on 8 vCPUs (Intel Xeon).", "r²SCAN+rVV10 points that relax a cluster (first steps chosen on PET-MAD-S v1.6.0, corrected to them), in our DFT code, 3 runs (54 atoms): 42 to 62 s each on 8 vCPUs (AMD EPYC 9755, Intel Xeon).", "r²SCAN+rVV10 points that relax a cluster, with the search for lower states (first steps chosen on PET-MAD-S v1.6.0, corrected to them), in our DFT code, 3 runs (54 atoms): 423 to 574 s each on 16 vCPUs (AMD EPYC 9755, Intel Xeon, Intel Xeon Platinum 8488C).", "PBEsol points that relax a cluster, with the search for lower states (first steps chosen on PET-MAD-S v1.6.0, corrected to them), in our DFT code, 2 runs (54 atoms): 196 to 198 s each on 16 vCPUs (Intel Xeon, Intel Xeon Platinum 8488C).", "rev-vdW-DF2 points that relax a cluster, with the search for lower states (first steps chosen on PET-MAD-S v1.6.0, corrected to them), in our DFT code, 2 runs (54 atoms): 201 to 251 s each on 16 vCPUs (Intel Xeon).", "HSE06+D3(BJ) single point of a cluster on its slab, with the search for lower states, in our DFT code, 2 runs (54 atoms): 1,308 to 1,764 s each on 32 vCPUs (AMD EPYC 9755).", "r²SCAN+rVV10 single points of a cluster lifted off its slab, with the search for lower states, in our DFT code, 2 runs (4 atoms): 92 to 491 s each on 8 vCPUs (AMD EPYC 9755, Intel Xeon)."]}